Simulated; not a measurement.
{"film": "amorphous In–Ga–Zn oxide (In:Ga:Zn = 1:3:6)", "defect": "one added F", "series": "Added F atoms in amorphous In–Ga–Zn oxide (In:Ga:Zn = 1:3:6), from site to site", "method": "Plane-wave PAW DFT in our DFT code, at the one k-point (¼, ¼, ¼) and at the film's own fixed lattice. r²SCAN found the structures, with the middle of a smooth cutoff at 330 eV in the searches and then at 540 eV. HSE06, DD-PBE0 and HISS are single points at those structures, at 510 eV. DD-PBE0 has 1/ε∞ = 0.288 of exact exchange, by the film's calculated ε∞, and HISS is a double range-separated hybrid. An even number of electrons was relaxed without spin, and then tested for a lower magnetic state in r²SCAN, but not in the hybrids. \"HSE06, relaxed\" is no single point, but has each structure converged again in HSE06. At each charge DFT relaxed starting structures about the site. Where a first round of those gave a form of the wanted sort, with an even number of electrons, a learned potential proposed more. The lowest form of that sort was taken, which needn't be the lowest in the cell. Where hops were searched, it then settled, step by step, into any lower minimum that it reaches with its charge kept, either over less than 0.2 eV or, if that minimum is no hop away, by a way no higher than its lowest hop. The film wasn't annealed about it. Only the ion F⁻ was searched, between the film's atoms or in the place of an O that it pushes out. The first starts lay within about 3.5 Å of the chosen O, and were followed wherever they relaxed to. A hop moves the defect by over 1.5 Å, or changes which anions are bonded to each other. It keeps its charge all the way, and in r²SCAN has a barrier back of at least 0.15 eV. Ways on which the charge leaves for a band weren't aimed at, and don't count. A move of under 2.5 Å counts only if the ion both loses a metal and gains one. Changing places with an O was hardly searched. A hop may only cross the void that it's in, and leaving that can take several times as much, so the lowest doesn't show how mobile it is. A hop's barrier is r²SCAN's highest saddle over the start, with no zero-point energy or correction for images. Where it has several, those within 0.1 eV of that one were tested too, and some lower ones, as where its prefactor is large. Its rate adds the waiting time over any of them that lengthens the wait by a quarter or more in some method. An untested one may still be the slowest. A rate is along that one way, and counts no time in any minimum but the start. A hop's end may fall further. A single hop may be undone, so these aren't the activation energies of diffusion. Climbing-image nudged elastic bands (NEBs) ran towards the likeliest neighbouring minima. A saddle was sought at each hump, and any that converged was relaxed down both sides, until saddles, or NEBs with no hump, joined the two ends, or a few rounds had run. The lowest hops found are given, with each sort of end in turn. Rates are from harmonic transition-state theory with quantum modes and no thermal expansion, times Skodje and Truhlar's tunnelling factor for a parabolic barrier. A prefactor is one saddle's rate divided by exp(−barrier/kT), so it includes the zero-point energy, which the barrier leaves out. Every method's rate has r²SCAN's prefactor, in which any other mode within 15 cm⁻¹ of zero counts as 15. The modes are the whole cell's, at the lower cutoff. Structures and charges are r²SCAN's. A way that was still unjoined after a few rounds of NEBs was dropped, unless those put it under every joined hop, in which case more were run. In, Ga and Zn count as bonded to O, F or N within 2.65, 2.35 and 2.5 Å, and to Cl within 0.35 more. Two anions are bonded within 2.1 Å, or 2.3 with Cl. A metal's count of O leaves out an added O₂. Its bond to O is broken or made if it passes that length by 0.15 Å on both sides.", "film's_making": "The film is modelled by 8 cubic, periodic and stoichiometric cells of 154 atoms, with no surface and no hydrogen of their own. A learned potential cooled each from a melt, at 10 K/ps from 1,900 to 700 K, at no pressure. r²SCAN relaxed the cells to zero pressure, though a cube keeps a shear stress of about 1 GPa, and aged them: it put a vacancy (neutral, and +2) or a proton at each O, or a hydride beside each metal atom, relaxed, undid that and relaxed again, and kept any form that was over 0.04 eV lower with no O–O or metal–metal bond. A wider search can still find lower ones. A sputtered or ALD film isn't made so, and its structure may differ.", "known_errors": "At 14 sites of seven such defects in two compositions, r²SCAN's search was repeated with about twice the starts and paths. Two, of F and Cl in an O's place, found lower starts and hadn't ended. Of the others' 14 lowest barriers, eight stayed within 0.05 eV, and six fell, by 3 to 23%, so a lower hop is often missed. Converged again in cells four times as large, in r²SCAN at the lower cutoff, 13 barriers moved by 0.06 eV (root mean square; 4% of their mean), and one of them by about 20%. Another, which moves 26 atoms, didn't converge there. At the same structures, 94 r²SCAN barriers, none of them O₂'s, differed in VASP by 0.05 eV (root mean square; 4% of their mean), and the oxide ion's by 9%. Against the RPA at the same structures, 131 barriers of F, Cl, N₂ and the oxide ion differed by 8% in r²SCAN, 4% in HSE06, 5% in DD-PBE0 and 14% in HISS (root mean squares, over their mean of 1.3 eV). These defects' prefactors weren't tested, and nor was the harmonic approximation.", "lab_check": "We know of no measured barrier or rate that is surely this defect's, so these values are unchecked.", "cell": {"atoms": "In7 Ga21 Zn42 O84", "side_Å": 12.43, "film's_density_g/cm³": 5.44}, "site": "cell 6, site 73, an O that was chosen at random, apart from its cell's others", "charges": [{"charge": "−1", "start": {"it_is": "a fluoride ion", "its_anions": [{"atom": "F", "its_metals_(and_how_many_O_each_has)": "Ga at 2.08 Å (4 O), Zn at 2.11 Å (4 O), Zn at 2.27 Å (4 O), Zn at 2.37 Å (4 O)", "Bader_charge_e": -0.82}]}, "search": "46 relaxations at neighbouring places, 55 NEBs and 53 saddles, some of which may be the same", "hops": [{"hop": "F moves to another place", "its_move_Å": 3.0, "its_metals": {"kept": "Ga", "lost": "Zn3", "gained": "Zn"}, "saddles_on_the_way": 2, "film's_change": {"furthest_move": "F by 3.00 Å", "move_over_0.5_Å": "1 F, 3 O, 1 Ga and 2 Zn", "bonds_broken": "1 In–O, 1 Ga–O and 2 Zn–O", "bonds_made": "2 Ga–O and 2 Zn–O"}, "saddle": {"its_unstable_mode_moves_most": "F", "its_anions": [{"atom": "F", "its_metals_(and_how_many_O_each_has)": "Ga at 1.87 Å (4 O), Zn at 2.03 Å (3 O), Zn at 2.14 Å (4 O)", "Bader_charge_e": -0.8}], "atoms_within_3.5_Å_of_the_moving_F_xyz": "F 0.00 0.00 0.00; Ga 0.67 1.12 1.34; Zn -0.90 -0.68 -1.69; Zn -0.17 -1.92 0.92; O 1.09 -0.78 2.05; O -0.22 2.45 0.25; O -1.66 -1.90 -0.43; O 0.94 -0.85 -2.38; O 0.84 -3.05 -0.39; O 2.38 1.73 1.26; Zn -3.15 -0.95 0.42; O -3.22 0.60 -0.65; In -2.42 2.34 0.14; Zn 0.66 2.99 -1.51; O -0.03 1.73 2.96; Ga 2.55 -1.43 -1.80; O -1.51 0.54 -3.04", "imaginary_wavenumber_cm⁻¹": 86}, "end": {"it_is": "a fluoride ion", "its_anions": [{"atom": "F", "its_metals_(and_how_many_O_each_has)": "Ga at 2.02 Å (4 O), Zn at 2.03 Å (3 O)", "Bader_charge_e": -0.81}]}, "end_over_the_start_eV": {"r²SCAN": 0.62, "HSE06": 0.6, "DD-PBE0": 0.59, "HISS": 0.57, "HSE06, relaxed": 0.6}, "barrier_eV": {"r²SCAN": 0.9, "HSE06": 0.89, "DD-PBE0": 0.88, "HISS": 0.88, "HSE06, relaxed": 0.89}, "barrier's_range_across_methods": {"eV": 0.02, "percent_of_their_mean": 2}, "zero-point_change_eV": 0.02, "rates": {"100 °C": {"prefactor_THz": 0.87, "log10_of_the_rate_per_second": {"r²SCAN": -0.2, "HSE06": -0.1, "DD-PBE0": 0.0, "HISS": 0.0, "HSE06, relaxed": -0.1}, "range_in_decades": 0.2}, "250 °C": {"prefactor_THz": 0.94, "log10_of_the_rate_per_second": {"r²SCAN": 3.3, "HSE06": 3.4, "DD-PBE0": 3.5, "HISS": 3.5, "HSE06, relaxed": 3.4}, "range_in_decades": 0.2}, "400 °C": {"prefactor_THz": 0.98, "log10_of_the_rate_per_second": {"r²SCAN": 5.3, "HSE06": 5.3, "DD-PBE0": 5.4, "HISS": 5.4, "HSE06, relaxed": 5.3}, "range_in_decades": 0.1}}}, {"hop": "F moves to another place", "its_move_Å": 3.84, "its_metals": {"kept": "Zn", "lost": "GaZn2", "gained": "GaZn2"}, "saddles_on_the_way": 4, "film's_change": {"furthest_move": "F by 3.84 Å", "move_over_0.5_Å": "1 F, 7 O, 3 Ga and 2 Zn", "bonds_broken": "1 In–O, 2 Ga–O and 7 Zn–O", "bonds_made": "1 In–O, 3 Ga–O and 4 Zn–O"}, "saddle": {"its_unstable_mode_moves_most": "F", "its_anions": [{"atom": "F", "its_metals_(and_how_many_O_each_has)": "Ga at 1.93 Å (4 O), Zn at 1.94 Å (3 O)", "Bader_charge_e": -0.81}], "atoms_within_3.5_Å_of_the_moving_F_xyz": "F 0.00 0.00 0.00; Ga 1.29 -1.38 0.35; Zn -1.84 0.55 -0.27; O 1.09 2.04 -0.67; O -0.30 -2.20 1.07; O 1.88 -0.92 -1.52; Ga 1.45 0.88 -2.03; O 2.38 -0.13 1.17; Ga 1.96 1.66 0.89; O -2.39 -1.11 -0.97; Ga -1.66 -2.56 -0.16; O -2.28 1.62 1.30; O -1.79 2.23 -1.24; Zn -0.84 -1.48 2.80; Zn 0.71 -2.11 -2.49", "imaginary_wavenumber_cm⁻¹": 109}, "end": {"it_is": "a fluoride ion", "its_anions": [{"atom": "F", "its_metals_(and_how_many_O_each_has)": "Zn at 2.11 Å (4 O), Zn at 2.18 Å (4 O), Ga at 2.35 Å (4 O), Zn at 2.37 Å (4 O)", "Bader_charge_e": -0.82}]}, "end_over_the_start_eV": {"r²SCAN": 0.36, "HSE06": 0.31, "DD-PBE0": 0.26, "HISS": 0.15, "HSE06, relaxed": 0.3}, "barrier_eV": {"r²SCAN": 1.07, "HSE06": 0.99, "DD-PBE0": 0.95, "HISS": 0.82, "HSE06, relaxed": 0.98}, "barrier's_range_across_methods": {"eV": 0.25, "percent_of_their_mean": 26}, "zero-point_change_eV": 0.11, "rates": {"100 °C": {"prefactor_THz": 0.033, "log10_of_the_rate_per_second": {"r²SCAN": -4.0, "HSE06": -2.8, "DD-PBE0": -2.3, "HISS": -0.6, "HSE06, relaxed": -2.8}, "range_in_decades": 3.4}, "250 °C": {"prefactor_THz": 0.052, "log10_of_the_rate_per_second": {"r²SCAN": 0.4, "HSE06": 1.2, "DD-PBE0": 1.6, "HISS": 2.8, "HSE06, relaxed": 1.2}, "range_in_decades": 2.4}, "400 °C": {"prefactor_THz": 0.063, "log10_of_the_rate_per_second": {"r²SCAN": 2.8, "HSE06": 3.4, "DD-PBE0": 3.7, "HISS": 4.7, "HSE06, relaxed": 3.4}, "range_in_decades": 1.9}}, "notes": ["Much of the cell rearranges on the way, so its barrier and prefactor may depend strongly on the cell's size."]}], "barriers_of_the_other_hops_that_were_found,_in_r²SCAN_at_the_lower_cutoff_eV": [1.29, 1.8, 1.98, 2.01, 2.02, 2.08, 2.11], "notes": ["While its hops were searched, it settled 0.16 eV under the first search's lowest form, in r²SCAN, and they start from there."]}], "note_on_the_runs": "A run of rough relaxations has up to four, with the time of all and the steps of the longest.", "run_times": ["rough r²SCAN relaxations of a search, in our DFT code, 13 runs (155 atoms): 87 to 1,978 s each on 4 vCPUs (AMD EPYC, AMD EPYC 9755, Intel Xeon).", "rough r²SCAN bands, with their saddles and descents, in our DFT code, 55 runs (155 atoms): 225 to 5,474 s each on 4 vCPUs (AMD EPYC, AMD EPYC 9755, Intel Xeon).", "r²SCAN saddle search and single point, in our DFT code, 2 runs (155 atoms): 250 to 342 s each on 8 vCPUs (AMD EPYC, AMD EPYC 9755).", "single points in HSE06, DD-PBE0, HISS, with the search for lower states, in our DFT code, 4 runs (155 atoms): 37 to 58 s each on one H100.", "HSE06 saddle search and single point, in our DFT code, 2 runs (155 atoms): 27 s each on one H100.", "r²SCAN relaxation and single point, in our DFT code, 2 runs (155 atoms): 205 to 228 s each on 8 vCPUs (AMD EPYC, AMD EPYC 9755).", "HSE06 relaxation and single point, in our DFT code, 2 runs (155 atoms): 22 to 35 s each on one H100.", "the whole cell's rough r²SCAN force constants, by finite differences, in our DFT code, 3 runs (155 atoms): 167 to 180 s each on one H100."]}